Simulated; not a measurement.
{"formula": "La4Pd12Ga", "space_group": "Im-3m", "property": "Bader charges", "method": {"name": "r²SCAN, with Bader's analysis of the density", "program": "our DFT code", "known_error": "In our tests on over 100 crystals, our DFT code's and VASP's mean charges of an element differed by 0.01 e in the median, and by about 0.3 e at most, in perchlorates, where our DFT code's match a calculation with all the electrons."}, "notes": ["Sites are numbered by element in the order of the structure's list, and are given only where an element's atoms differ by 0.05 e or more.", "A Bader charge is not an oxidation state: in a salt it's usually smaller, and in an alloy it also counts how the atoms share the space.", "Our own script averages the atoms' charges, and gives any maximum of the density on a bond between two like atoms of a non-metal or metalloid to those atoms.", "Electrons between the atoms, as in an electride, count as an atom's unless the density has a maximum there."], "structure": {"cell": {"a": 8.6}, "sites": [["La", "8c", 0.25, 0.25, 0.25], ["Pd", "12d", 0.25, 0, 0.5], ["Pd", "12e", 0.2887, 0, 0], ["Ga", "2a", 0, 0, 0]], "relaxed_in": "r²SCAN", "starting_structure": "a guess, made by putting other elements into another crystal's structure, and relaxing or resizing it with learned potentials"}, "values": {"mean_charges_e": {"La": 1.55, "Pd": -0.55, "Ga": 0.36}, "charges_of_unlike_sites_e": {"Pd1": -0.49, "Pd2": -0.6}, "mean_basin_volumes_Å3": {"La": 19.1, "Pd": 19.1, "Ga": 13.1}}, "ground_state": {"method": "r²SCAN", "program": "our DFT code", "energy_above_hull_meV_per_atom": 0, "magnetic_order": "none"}, "run_times": {"this_property": ["Our DFT code, r²SCAN single point with Bader charges (17 atoms, 7×7×7 k-mesh): 37 s on 4 vCPUs (AMD EPYC)."]}}